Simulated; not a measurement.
{"property": "nucleation of a metal on a surface: a small cluster, flat against heaped", "metal": "Zn", "atoms": 6, "substrate": "Ti(0001)", "series": ["Zn clusters on Ti(0001), by the number of atoms", "Clusters of 6 atoms on Ti(0001), by the metal", "Clusters of 6 Zn atoms, by the substrate"], "slab": "The slab was cut from the bulk crystal, and its lowest 32 atoms are held. Its cell has 64 atoms.", "method": "Plane-wave PAW DFT, with a dipole correction, a 3×3 k-mesh and 0.15 eV of Gaussian smearing, from which the energies are extrapolated to none. PBEsol (cutoff 420 eV) chose the structures. r²SCAN+rVV10 (450 eV) and RPBE (420 eV) relaxed those again wherever they give a value, with no wider search. Each of these has its own lattice constant, with r²SCAN+rVV10's c/a. In the DFT code each final energy had a search for lower electronic states with collinear spins, which doesn't try every magnetic order. There is no spin–orbit, zero-point or thermal term, and no vibrations were calculated. The free atom is in each method's lowest state, which needn't be the real atom's.", "search": "The learned potentials PET-MAD-S v1.6.0 and PET-OMat-S v1.0.0 (with D3) relaxed 240 random, grown and altered starts, and any that split or came within 4.3 Å of its periodic image was dropped. PBEsol at 420 eV on a 2×2 k-mesh shifted off Γ began to relax 13 of their low structures, and went on with 5, of which 2 had the full settings. A potential also chose some of the relaxations' steps, but every structure here ends on DFT's own forces (at most 0.06 eV/Å, or 0.08 in the other relaxed methods).", "definitions": "A cluster is heaped if an atom sits on top of others, or stands over 1.2 Å above one and clearly further from the slab, so an upright one counts. Any other is called flat, and can be tilted, puckered or even three-dimensional. Either may be a saddle. One under which a bond of the slab has parted counts apart, as reacted. Reactions, alloying and defects weren't searched for. But for their difference, the energies are of the lower of flat and heaped, and a positive binding is a gain.", "known_errors": "This method missed our own marks against measurements. In r²SCAN+rVV10, dimers' binding on metals had a median error of 47% (0.09 eV; always guessing the measured median gives 34%), too strong in 6 of 14, with the right sign in 10 of 11 changes over 0.1 eV. Lone atoms' binding, nearly all on metals, had a median error of 26% (0.53 eV; always guessing the measured median gives 15%), too strong in 21 of 26, with the right sign in 48 of 62 changes over 0.1 eV. Whether the flat cluster of six is the lower gave the observed wetting in 50 of 59 pairs, and wrongly said 'wets' in 9 and 'does not wet' in 0, while guessing that metals alone are wetted gets 50. No nitride, silica or passivated face was among these. A search of twice the effort from another seed, on 25 random pairs of this sort, ended over 0.1 eV lower for 8 of 129 structures and as much higher for 1 (by at most 1.2 eV, or 11% of that one's binding against free atoms). It found 6 forms that the first hadn't, and missed 3. With a denser mesh (and a metal one layer thicker) or a wider sheet, the binding per atom of 12 clusters of four against free atoms moved by at most 0.09 eV (2%). Heaped less flat moved by at most 0.11 eV (10% of its mean size), but for one case whose new search missed the lowest heap, by 2.0 eV.", "doubts": ["Some of these results are doubtful; see the notes after them."], "energies_eV": {"heaped less flat, for the whole cluster (positive if flat is lower)": {"PBEsol": 0.67, "r²SCAN+rVV10": 0.5, "RPBE": 0.65}, "binding per atom, against lone adatoms": {"PBEsol": 0.13, "r²SCAN+rVV10": 0.24, "RPBE": 0.06}, "binding of the last atom, against a lone adatom": {"PBEsol": 0.21, "r²SCAN+rVV10": 0.4, "RPBE": 0.15}, "energy per atom over the bulk metal": {"PBEsol": -0.41, "r²SCAN+rVV10": -0.26, "RPBE": -0.5}, "binding per atom, against free atoms": {"PBEsol": 1.99, "r²SCAN+rVV10": 1.95, "RPBE": 1.24}, "binding against two clusters, of 4 and 2 atoms": {"PBEsol": 0.35, "r²SCAN+rVV10": 0.6, "RPBE": 0.12}, "binding against two clusters, of 3 and 3 atoms": {"PBEsol": 0.36, "r²SCAN+rVV10": 0.48, "RPBE": 0.06}}, "agreement_on_the_sign": {"heaped less flat, for the whole cluster (positive if flat is lower)": "all 3 methods agree", "binding per atom, against lone adatoms": "all 3 methods agree"}, "structures_in_PBEsol": {"surface_cell_ang": [[11.6, 0.0], [5.8, 10.05]], "flat": {"shape": "planar", "raised_atoms": 0, "distances_between_neighbours_ang": [2.64, 2.64, 2.64, 2.73, 2.73, 2.73], "each_atom's_nearest_in_the_slab_ang": ["Ti 2.57, Ti 2.62", "Ti 2.50, Ti 2.67", "Ti 2.50, Ti 2.67", "Ti 2.57, Ti 2.62", "Ti 2.50, Ti 2.67", "Ti 2.57, Ti 2.62"], "heights_over_the_clean_slab's_highest_atom_but_H_ang": [2.0, 1.97, 1.97, 2.0, 1.97, 2.0], "largest_move_of_a_slab_atom_but_H_ang": 0.22, "atoms'_Hirshfeld_moments_muB": [0.0, 0.0, 0.0, 0.0, 0.0, 0.0], "moment_of_the_cell_muB": 10.8, "work_function_eV": 3.99, "binding_within_the_cluster_lifted_off_and_frozen_eV": 1.31, "binding_of_that_frozen_cluster_to_the_slab_eV": 10.65, "distance_to_its_periodic_image_ang": 6.1, "atoms_from_its_middle_ang": ["Zn 1.58 -0.02 0.02", "Zn 4.21 0.22 -0.02", "Zn -2.29 3.54 -0.02", "Zn -0.80 -1.36 0.02", "Zn -1.93 -3.75 -0.02", "Zn -0.78 1.37 0.02"], "nearest_slab_atoms_ang": ["Ti -1.50 -2.59 -2.19", "Ti -1.49 2.59 -2.19", "Ti 2.99 -0.01 -2.19", "Ti 0.00 0.00 -2.01", "Ti -2.94 5.14 -2.06", "Ti 5.92 -0.02 -2.06", "Ti -2.98 -5.12 -2.06", "Ti 4.40 2.41 -1.89", "Ti -4.29 2.60 -1.89", "Ti -0.11 -5.01 -1.89", "Ti 1.40 -2.44 -1.81", "Ti 1.42 2.43 -1.81", "Ti -2.81 0.01 -1.81", "Ti -4.31 -2.56 -1.84", "Ti -0.06 5.01 -1.84", "Ti 4.37 -2.46 -1.84"]}, "heaped": {"shape": "three-dimensional", "raised_atoms": 1, "distances_between_neighbours_ang": [2.51, 2.57, 2.58, 2.6, 2.6, 2.7, 2.7, 2.76, 2.77, 3.13], "each_atom's_nearest_in_the_slab_ang": ["Ti 2.66, Ti 2.66, Ti 2.77", "Ti 2.66, Ti 2.68, Ti 2.73", "Ti 2.67, Ti 2.67, Ti 2.73", "Ti 2.59, Ti 2.73, Ti 2.97", "Ti 3.07", "Ti 2.59, Ti 2.73, Ti 2.97"], "heights_over_the_clean_slab's_highest_atom_but_H_ang": [2.03, 2.1, 2.1, 2.11, 3.03, 2.11], "largest_move_of_a_slab_atom_but_H_ang": 0.17, "atoms'_Hirshfeld_moments_muB": [0.0, 0.0, 0.0, 0.0, 0.0, 0.0], "moment_of_the_cell_muB": 11.5, "work_function_eV": 4.33, "binding_within_the_cluster_lifted_off_and_frozen_eV": 1.87, "binding_of_that_frozen_cluster_to_the_slab_eV": 9.42, "distance_to_its_periodic_image_ang": 7.0, "atoms_from_its_middle_ang": ["Zn 1.98 -1.14 -0.21", "Zn -0.84 2.29 -0.15", "Zn -2.40 -0.43 -0.15", "Zn 1.78 1.62 -0.14", "Zn -0.01 0.01 0.78", "Zn -0.51 -2.35 -0.14"], "nearest_slab_atoms_ang": ["Ti 2.21 0.40 -2.38", "Ti 0.77 -2.10 -2.38", "Ti -2.22 2.97 -2.33", "Ti -3.67 0.44 -2.32", "Ti -2.19 -2.05 -2.27", "Ti 0.68 2.93 -2.26", "Ti -0.77 0.45 -2.16", "Ti 3.62 -2.08 -2.24", "Ti -0.73 -4.52 -2.15", "Ti 3.55 2.90 -2.14"]}}, "lone_adatom": {"binding_against_the_free_atom_eV": {"PBEsol": 1.87, "r²SCAN+rVV10": 1.71, "RPBE": 1.19}, "in_PBEsol": {"each_atom's_nearest_in_the_slab_ang": ["Ti 2.63, Ti 2.65, Ti 2.65"], "heights_over_the_clean_slab's_highest_atom_but_H_ang": [1.95], "largest_move_of_a_slab_atom_but_H_ang": 0.1, "atoms'_Hirshfeld_moments_muB": [0.0], "moment_of_the_cell_muB": 15.3, "work_function_eV": 4.34}}, "free_atom's_unpaired_electrons": {"PBEsol": 0.0, "r²SCAN+rVV10": 0.0, "RPBE": 0.0}, "bulk_metal_cohesive_energy_eV": {"PBEsol": 1.58, "r²SCAN+rVV10": 1.69, "RPBE": 0.74}, "clean_slab_in_PBEsol": {"work_function_eV": 4.47}, "other_runs": "Those of the lone adatom, the clean slab and the other references are in this pair's record of two atoms, and each smaller cluster's in its own.", "notes_on_the_results": {"doubts": ["With 4, 5 and 6 Zn a learned potential gave a lower structure that came too near its periodic image, such as an endless chain, so a larger cell may hold a lower and longer shape.", "The program questioned the state or energy of the lone adatom in PBEsol (unconfirmed_state), the flat cluster of 5 in PBEsol (unconfirmed_state), the heaped cluster of 5 in PBEsol (unconfirmed_state), the flat cluster in PBEsol (unconfirmed_state), the heaped cluster in PBEsol (unconfirmed_state) and the clean slab in PBEsol (unconfirmed_state).", "The clean slab is magnetic in PBEsol, r²SCAN+rVV10 and RPBE, which may be an artefact, and the energies there include whatever of that magnetism the metal quenches."]}, "run_times": ["search for a cluster's structures on the learned potential PET-MAD-S v1.6.0 (70 atoms): 946 s on 8 vCPUs (AMD EPYC).", "search for a cluster's structures on the learned potential PET-OMat-S v1.0.0 (70 atoms): 231 s on 8 vCPUs (Intel Xeon).", "PBEsol points of a first look at a cluster (first steps chosen on PET-MAD-S v1.6.0, corrected to them), in the DFT code, 7 runs (70 atoms): 19 to 33 s each on one H100.", "PBEsol points of a first look at a cluster (first steps chosen on PET-OMat-S v1.0.0, corrected to them), in the DFT code, 6 runs (70 atoms): 18 to 29 s each on one H100.", "PBEsol points that relax a cluster (first steps chosen on PET-MAD-S v1.6.0, corrected to them), in the DFT code, 3 runs (70 atoms): 21 to 23 s each on one H100.", "PBEsol points that relax a cluster, with the search for lower states (first steps chosen on PET-MAD-S v1.6.0, corrected to them), in the DFT code (70 atoms): 109 s on one H100.", "PBEsol points that relax a cluster, with the search for lower states (first steps chosen on PET-OMat-S v1.0.0, corrected to them), in the DFT code (70 atoms): 78 s on one H100.", "r²SCAN+rVV10 points that relax a cluster, with the search for lower states (first steps chosen on PET-MAD-S v1.6.0, corrected to them), in the DFT code (70 atoms): 96 s on one H100.", "RPBE points that relax a cluster, with the search for lower states (first steps chosen on PET-MAD-S v1.6.0, corrected to them), in the DFT code (70 atoms): 46 s on one H100.", "PBEsol single points of a cluster lifted off its slab, with the search for lower states, in the DFT code, 2 runs (6 atoms): 8 s each on one H100.", "r²SCAN+rVV10 points that relax a cluster, with the search for lower states (first steps chosen on PET-OMat-S v1.0.0, corrected to them), in the DFT code (70 atoms): 50 s on one H100.", "RPBE points that relax a cluster, with the search for lower states (first steps chosen on PET-OMat-S v1.0.0, corrected to them), in the DFT code (70 atoms): 40 s on one H100."]}